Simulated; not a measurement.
{"material": "Fm-3m Al(110) on I4/mmm Bi₂O₂Se(103)", "family": "metals on semiconductors and insulators", "design": {"substrate": "Bi2O2Se", "film": "Al", "fit": 1}, "method": "One abrupt interface between two stoichiometric slabs in vacuum, at 0 K, with the film strained to the substrate. Indices are on the axes of each space group's standard setting. Each crystal was relaxed beforehand in r²SCAN+rVV10 in VASP. The learned potential PET-MAD ranked its faces and endings, and with D3 chose the arrangement, and but for magnetic metals and some other magnets set the film's thinning and inner displacements and each slab's far face, which DFT holds as they are. r²SCAN+rVV10 in our DFT code (PAW, 480 eV, dipole correction) relaxed up to 6 Å on each side of the interface, and the same atoms of each slab alone, for up to three pairs of endings. The values are those of the pair with the highest work of separation less the cost of its two cuts, which is the potential's less what the bare slabs gain in DFT. Band edges are those of the unstrained bulk crystals in HSE06, plus any spin–orbit shift, lined up by the atoms' potentials in each slab's middle, and followed to the interface along any field there. The spin–orbit shifts of Bi₂O₂Se are HSE06's own, on that build. They're how far the whole zone's edges move, against the mean potential, when the coupling is turned on.", "check_against_measurements": {"summary": "The barriers were compared with published measurements on 249 pairs, whatever face was measured and with a pair's two barriers related by its measured gap, and were 0.45 eV off for electrons and 0.53 for holes (root mean square), with the largest misses on wide gaps. Their differences between two substrates under one metal beat predicting none, though for electrons only narrowly without the gaps of over 5 eV, but those between two metals on one substrate didn't: they were 0.44 eV off against 0.38, though 70% of those measured at 0.2 eV or more had the right sign. The works were compared with those of 62 pairs, mostly from liquid drops on ceramics or glass and then raised by 28% (the median by which the solid metals' calculated surface energies exceed their liquids' measured surface tensions), and were 0.76 J/m² too high on average, most of all on nitrides, SiC and diamond, and their differences were worse than predicting none (1.04 against 0.54 J/m²). The dipole is unchecked. Where two metals' barriers were calculated to differ by 0.65 eV or more, the measured difference was typically a third of that, so a ranking of metals is the calculation's, and may not hold in real contacts. The 25 electron barriers that were calculated at 0.6 eV or less, with 1.5 eV or more for holes, were 0.5 eV too low on average. About a fifth of the library was added after this comparison: most of its magnets, ordered alloys and semimetals, every crystal of over 24 atoms, and those with Pr, Nd or a noble gas. Eleven electron barriers with those metals, seven of them Cr's, were then 0.77 eV off, or 0.43 without Cr on BN, which was 2.2 eV too low. Three more were stopped unfinished.", "properties": {"electron barrier": {"bar": "missed, with an error in a change of substrate of 0.63 eV, against a bar of 0.40 and 1.31 for predicting no change", "least_change_taken_as_resolved": "0.65 eV"}, "hole barrier": {"bar": "missed, with an error in a change of substrate of 0.80 eV, against a bar of 0.40 and 1.71 for predicting no change", "least_change_taken_as_resolved": "0.8 eV"}}, "failed": {"a barrier's change between two metals on one substrate": "an error of 0.44 eV, against a bar of 0.40 and 0.38 for predicting no change", "work of separation": "an error in a change of 1.04 J/m², against a bar of 0.45 and 0.54 for predicting no change"}}, "known_limit": "Against measurements of liquid metals on crystals with a gap, this method's works of separation did worse than predicting no change. They are those of ideal, clean faces, and can be many times the measured ones, above all on diamond, SiC and nitrides. Our DFT code often warns that a k-mesh, which is shifted off Γ, lacks the crystal's symmetry. For 107 bulk crystals with that warning, the HSE06 gaps were within 0.1 eV of VASP's. Its effect on the slabs is untested.", "warnings": ["Nothing tests how far the two crystals would react in time, or whether this interface could be grown. Other faces, endings or oxygen contents can give very different values."], "caution": "Some of these results are doubtful; see the notes after them.", "substrate": {"formula": "Bi2O2Se", "space_group": "I4/mmm", "lattice_lengths_A": [3.884, 3.884, 12.224], "face": "(103)", "cells_in_the_ending": 1, "outer_planes_before_relaxing": "O, BiSe at 0.6 Å, Bi at 0.9 Å, O at 1.4 Å", "on_the_relaxed_bare_face": "each element's outermost atom lies at a depth of 0.0 Å for O, 0.6 Å for Bi and 0.8 Å for Se", "hse06_gap_eV": 0.86, "r2scan_rvv10_gap_without_spin_orbit_coupling_eV": 0.85, "spin_orbit_coupling_included": true, "bare_ionisation_energy_eV": 5.48, "bare_electron_affinity_eV": 4.62}, "film": {"formula": "Al", "space_group": "Fm-3m", "lattice_lengths_A": [3.978, 3.978, 3.978], "face": "(110)", "cells_in_the_ending": 1, "outer_planes_before_relaxing": "Al, Al at 1.4 Å, Al at 2.8 Å", "note": "The lattice lengths are the unstrained crystal's, and the bare levels the strained film's.", "bare_work_function_eV": 4.18}, "fit": "6 cells of Al(110) on 2 of Bi₂O₂Se(103), with [001] along [010], in 65.6 Å² and 134 atoms; the film is strained by +0.1% and −2.3% in the plane and +1.5% along its normal", "values": {"electron_barrier_eV": null, "hole_barrier_eV": null, "work_of_separation_J_per_m2": 1.26, "shortest_distance_across_A": 1.82, "interface_dipole_eV": null}, "standard_errors": {"electron_barrier_eV": null, "hole_barrier_eV": null, "interface_dipole_eV": null}, "definitions": {"electron_barrier_eV": "The substrate's conduction edge less the Fermi level.", "hole_barrier_eV": "The Fermi level less the substrate's valence edge.", "work_of_separation_J_per_m2": "The energy to part the interface into two relaxed slabs, with the film still strained.", "shortest_distance_across_A": "The shortest distance between an atom of the substrate and one of the film.", "interface_dipole_eV": "How far joining raises the film's levels against the substrate's, from where a common vacuum level puts them.", "standard_errors": "Rough allowances for tied endings, a field in a slab, charge in r²SCAN's bands or a semimetal's gap on the k-mesh. They aren't statistical, and leave out the method's own error."}, "search": ["the learned potential PET-MAD, with D3's dispersion, relaxed 32 placings, and has a work of separation of 1.38 J/m² for this one", "Bi₂O₂Se ends, before relaxing and in one cell of its face, in O, BiSe at 0.6 Å, Bi at 0.9 Å, O at 1.4 Å"], "other_endings": [], "bonding": "shortest distance across 1.82 Å (Al–O, the film's atom first); contacts within 1.17 times their covalent radii and 0.7 Å of both atoms' shortest: Al–O 3.0 per nm² at 1.82 Å, Al–Se 3.0 per nm² at 2.55 Å, Al–Bi 3.0 per nm² at 2.87 Å", "structure": {"cell_A": [[3.884, 0.0, 0.0], [0.0, 16.889, 0.0], [0.0, 0.0, 48.0]], "symbols": "O Bi Se Bi O O Bi Se Bi O O Bi Se Bi O O Bi Se Bi O O Bi Se Bi O O Bi Se Bi O O Bi Se Bi O O Bi Se Bi O O Bi Se Bi O O Bi Se Bi O O Bi Se Bi O O Bi Se Bi O O Bi Se Bi O O Bi Se Bi O O Bi Se Bi O O Bi Se Bi O Al Al Al Al Al Al Al Al Al Al Al Al Al Al Al Al Al Al Al Al Al Al Al Al Al Al Al Al Al Al Al Al Al Al Al Al Al Al Al Al Al Al Al Al Al Al Al Al Al Al Al Al Al Al", "substrate_atoms": 80, "positions_from_the_learned_potential_A": [[1.91, 6.69, 6.81], [1.92, 4.45, 7.34], [3.87, 1.99, 7.61], [3.8, 7.52, 7.65], [3.86, 5.38, 8.15], [1.93, 4.14, 9.54], [1.94, 1.85, 9.94], [1.97, 7.63, 10.17], [3.87, 4.98, 10.49], [3.88, 2.8, 10.96], [1.94, 1.41, 12.32], [3.88, 7.6, 12.86], [1.94, 4.96, 13.03], [3.88, 2.32, 13.19], [3.88, 0.07, 13.73], [3.88, 7.17, 15.13], [3.88, 4.92, 15.67], [1.94, 2.28, 15.84], [1.94, 8.08, 16.0], [1.94, 5.83, 16.54], [3.88, 4.49, 17.95], [3.88, 2.24, 18.48], [3.88, 8.04, 18.65], [1.94, 5.4, 18.82], [1.94, 3.15, 19.35], [3.88, 1.81, 20.76], [1.94, 8.0, 21.29], [3.88, 5.36, 21.46], [1.94, 2.72, 21.63], [1.94, 0.47, 22.16], [1.93, 7.59, 23.58], [1.91, 5.33, 24.08], [3.82, 2.66, 24.44], [1.97, 16.88, 24.4], [3.85, 6.25, 24.89], [1.91, 4.82, 26.41], [1.75, 2.68, 26.8], [3.78, 16.7, 27.22], [3.75, 5.92, 27.33], [3.71, 3.33, 27.94], [3.86, 15.13, 6.81], [3.86, 12.89, 7.34], [1.93, 10.44, 7.61], [1.86, 15.97, 7.65], [1.92, 13.82, 8.15], [3.88, 12.58, 9.54], [3.88, 10.29, 9.94], [0.03, 16.08, 10.17], [1.93, 13.43, 10.49], [1.93, 11.24, 10.96], [3.88, 9.85, 12.32], [1.94, 16.04, 12.86], [3.88, 13.4, 13.03], [1.94, 10.76, 13.19], [1.94, 8.51, 13.73], [1.94, 15.61, 15.13], [1.94, 13.36, 15.67], [3.88, 10.72, 15.84], [3.88, 16.53, 16.0], [3.88, 14.27, 16.54], [1.94, 12.93, 17.95], [1.94, 10.68, 18.48], [1.94, 16.49, 18.65], [3.88, 13.85, 18.82], [3.88, 11.59, 19.35], [1.94, 10.25, 20.76], [3.88, 16.44, 21.29], [1.94, 13.81, 21.46], [3.88, 11.17, 21.63], [3.88, 8.91, 22.16], [0.01, 16.03, 23.58], [0.04, 13.77, 24.09], [2.0, 11.1, 24.44], [3.86, 8.44, 24.4], [1.98, 14.69, 24.89], [0.04, 13.27, 26.4], [0.2, 11.12, 26.8], [2.04, 8.25, 27.23], [2.1, 14.36, 27.34], [2.12, 11.79, 27.94], [2.95, 0.24, 41.19], [1.01, 1.65, 39.83], [2.95, 0.25, 38.36], [1.0, 1.66, 36.96], [2.95, 0.26, 35.51], [1.03, 1.66, 34.09], [3.01, 0.29, 32.66], [1.24, 1.65, 30.99], [3.19, 0.19, 29.69], [2.95, 3.06, 41.19], [1.01, 4.47, 39.83], [2.95, 3.06, 38.36], [1.0, 4.48, 36.96], [2.95, 3.07, 35.51], [1.01, 4.46, 34.08], [3.0, 3.02, 32.67], [1.05, 4.41, 31.27], [3.26, 3.09, 29.68], [2.95, 5.87, 41.19], [1.01, 7.28, 39.83], [2.95, 5.88, 38.36], [1.0, 7.29, 36.96], [2.95, 5.89, 35.51], [0.99, 7.31, 34.08], [2.94, 5.88, 32.73], [0.91, 7.35, 31.24], [2.89, 5.88, 30.09], [2.95, 8.69, 41.19], [1.01, 10.1, 39.83], [2.95, 8.69, 38.36], [1.0, 10.11, 36.96], [2.95, 8.7, 35.51], [0.98, 10.1, 34.09], [2.88, 8.74, 32.67], [0.75, 10.09, 31.0], [2.69, 8.64, 29.68], [2.95, 11.5, 41.19], [1.01, 12.91, 39.83], [2.95, 11.51, 38.36], [1.0, 12.92, 36.96], [2.95, 11.52, 35.51], [1.0, 12.91, 34.09], [2.9, 11.47, 32.67], [0.96, 12.86, 31.28], [2.61, 11.52, 29.67], [2.95, 14.32, 41.19], [1.01, 15.73, 39.83], [2.95, 14.32, 38.36], [1.0, 15.73, 36.96], [2.95, 14.33, 35.51], [1.02, 15.75, 34.08], [2.95, 14.32, 32.73], [1.1, 15.79, 31.23], [3.01, 14.31, 30.08]], "relaxed_positions_A": [[1.91, 6.69, 6.81], [1.92, 4.45, 7.34], [3.87, 1.99, 7.61], [3.8, 7.52, 7.65], [3.86, 5.38, 8.15], [1.93, 4.14, 9.54], [1.94, 1.85, 9.94], [1.97, 7.63, 10.17], [3.87, 4.98, 10.49], [3.88, 2.8, 10.96], [1.94, 1.41, 12.32], [3.88, 7.6, 12.86], [1.94, 4.96, 13.03], [3.88, 2.32, 13.19], [3.88, 0.07, 13.73], [3.88, 7.17, 15.13], [3.88, 4.92, 15.67], [1.94, 2.28, 15.84], [1.94, 8.08, 16.0], [1.94, 5.83, 16.54], [3.88, 4.49, 17.95], [3.88, 2.24, 18.48], [3.88, 8.04, 18.65], [1.94, 5.4, 18.82], [1.94, 3.15, 19.35], [3.88, 1.81, 20.76], [1.94, 8.0, 21.29], [3.88, 5.36, 21.46], [1.94, 2.72, 21.63], [1.94, 0.47, 22.16], [1.94, 7.59, 23.56], [1.92, 5.31, 24.13], [3.85, 2.67, 24.36], [1.97, 16.88, 24.41], [3.86, 6.25, 24.89], [1.94, 4.82, 26.4], [1.77, 2.65, 26.86], [3.72, 16.75, 27.2], [3.75, 5.87, 27.34], [3.74, 3.39, 27.94], [3.86, 15.13, 6.81], [3.86, 12.89, 7.34], [1.93, 10.44, 7.61], [1.86, 15.97, 7.65], [1.92, 13.82, 8.15], [3.88, 12.58, 9.54], [3.88, 10.29, 9.94], [0.03, 16.08, 10.17], [1.93, 13.43, 10.49], [1.93, 11.24, 10.96], [3.88, 9.85, 12.32], [1.94, 16.04, 12.86], [3.88, 13.4, 13.03], [1.94, 10.76, 13.19], [1.94, 8.51, 13.73], [1.94, 15.61, 15.13], [1.94, 13.36, 15.67], [3.88, 10.72, 15.84], [3.88, 16.53, 16.0], [3.88, 14.27, 16.54], [1.94, 12.93, 17.95], [1.94, 10.68, 18.48], [1.94, 16.49, 18.65], [3.88, 13.85, 18.82], [3.88, 11.59, 19.35], [1.94, 10.25, 20.76], [3.88, 16.44, 21.29], [1.94, 13.81, 21.46], [3.88, 11.17, 21.63], [3.88, 8.91, 22.16], [0.0, 16.03, 23.56], [0.03, 13.74, 24.14], [1.98, 11.11, 24.35], [3.85, 8.45, 24.41], [1.97, 14.69, 24.89], [0.01, 13.25, 26.4], [0.19, 11.08, 26.88], [2.11, 8.3, 27.21], [2.1, 14.31, 27.35], [2.1, 11.83, 27.94], [2.94, 0.24, 41.18], [1.0, 1.65, 39.83], [2.94, 0.25, 38.35], [1.0, 1.66, 36.96], [2.94, 0.25, 35.5], [1.02, 1.67, 34.08], [3.01, 0.31, 32.63], [1.17, 1.67, 31.03], [3.14, 0.24, 29.65], [2.94, 3.05, 41.18], [1.0, 4.46, 39.83], [2.94, 3.06, 38.35], [1.0, 4.47, 36.96], [2.94, 3.07, 35.5], [1.0, 4.46, 34.08], [2.98, 3.02, 32.63], [1.03, 4.44, 31.25], [3.21, 3.11, 29.65], [2.94, 5.87, 41.18], [1.0, 7.28, 39.83], [2.94, 5.88, 38.35], [1.0, 7.29, 36.96], [2.94, 5.88, 35.5], [0.99, 7.31, 34.08], [2.93, 5.9, 32.72], [0.9, 7.37, 31.21], [2.86, 5.91, 30.08], [2.94, 8.68, 41.18], [1.0, 10.09, 39.83], [2.94, 8.69, 38.35], [1.0, 10.1, 36.96], [2.94, 8.7, 35.5], [0.99, 10.11, 34.08], [2.88, 8.75, 32.64], [0.83, 10.12, 31.04], [2.74, 8.69, 29.65], [2.94, 11.5, 41.18], [1.0, 12.91, 39.83], [2.94, 11.51, 38.35], [1.0, 12.92, 36.96], [2.94, 11.51, 35.5], [1.0, 12.91, 34.08], [2.91, 11.47, 32.63], [0.97, 12.89, 31.26], [2.66, 11.55, 29.65], [2.94, 14.31, 41.18], [1.0, 15.72, 39.83], [2.94, 14.32, 38.35], [1.0, 15.73, 36.96], [2.94, 14.33, 35.5], [1.01, 15.75, 34.08], [2.95, 14.35, 32.72], [1.1, 15.82, 31.2], [3.03, 14.35, 30.07]], "largest_force_eV_per_A": 0.026}, "notes_on_the_results": {"warnings": ["The Fermi level has reached r²SCAN's own conduction band, whose carriers hold it back, so the barriers are less sure. The edges are read just behind the relaxed atoms.", "The comparison with measurements had no search of the whole zone, and took every spin–orbit shift from r²SCAN, so it doesn't test how the edges of Bi₂O₂Se are found here."], "why_null": "Values of electron_barrier_eV, hole_barrier_eV and interface_dipole_eV that aren't known to be sound are left out."}, "run_times": ["structure search with the learned potential PET-MAD and D3 (134 atoms): 349 s on 16 vCPUs (AMD EPYC).", "r²SCAN+rVV10 potentials and edges of a bulk crystal in our DFT code (5 atoms): 5 s on 16 vCPUs (AMD EPYC).", "HSE06 band edges of a bulk crystal in our DFT code (5 atoms): 6 s on 16 vCPUs (AMD EPYC).", "r²SCAN+rVV10 relaxation of a slab in our DFT code, 3 runs (54 to 134 atoms): 38 to 347 s each on 16 vCPUs (AMD EPYC, Intel Xeon).", "r²SCAN+rVV10 single point of a slab in our DFT code, 3 runs (54 to 134 atoms): 17 to 231 s each on 16 vCPUs (AMD EPYC).", "HSE06 band edges of Bi₂O₂Se, at listed points and over the zone, in our DFT code (5 atoms): 14 s on 16 vCPUs (AMD EPYC).", "HSE06 band edges of Bi₂O₂Se over the zone, without and with spin–orbit coupling, each started from r²SCAN, in our DFT code (5 atoms): 34 s on 16 vCPUs (Intel Xeon)."]}